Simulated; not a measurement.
{"material": "Fm-3m YN(100) on Pm-3m KZnF₃(100)", "family": "junctions of semiconductors and insulators", "design": {"substrate": "KZnF3", "film": "YN", "fit": 1}, "method": "One abrupt interface between two stoichiometric slabs in vacuum, at 0 K, with the film strained to the substrate. Indices are on the axes of each space group's standard setting. Each crystal was relaxed beforehand in r²SCAN+rVV10 in VASP. The learned potential PET-MAD ranked its faces and endings, and with D3 chose the arrangement, and but for magnetic metals and some other magnets set the film's thinning and inner displacements and each slab's far face, which DFT holds as they are. r²SCAN+rVV10 in our DFT code (PAW, 480 eV, dipole correction) relaxed up to 6 Å on each side of the interface, and the same atoms of each slab alone, for up to three pairs of endings. The values are those of the pair with the highest work of separation less the cost of its two cuts, which is the potential's less what the bare slabs gain in DFT. Band edges are those of the unstrained bulk crystals in HSE06, plus any spin–orbit shift from r²SCAN in VASP, lined up by the atoms' potentials in each slab's middle, and followed to the interface along any field there.", "check_against_measurements": {"summary": "The valence offsets were compared with published measurements on 103 pairs, whatever face was measured, and the conduction offsets on 40, many of them derived from measured gaps. They were 0.91 and 0.93 eV off (root mean square). Half of the valence offsets were within 0.38 eV, but 19 missed by over 1 eV, and the worst by 3.9 eV. Sorted afterwards, those with a face that is said to be made neutral by a partly filled plane, or with a warning of a field, did no better than predicting no change, and those with a gap of over 6 eV were about 1.2 eV off. The work and the dipole are unchecked. About a fifth of the library was added after this comparison: most of its magnets, ordered alloys and semimetals, every crystal of over 24 atoms, and those with Pr, Nd or a noble gas.", "properties": {"valence offset": {"bar": "missed, with a mean error in a change of 0.92 eV, against a bar of 0.35 and 1.76 for predicting no change", "least_change_taken_as_resolved": "0.95 eV"}, "conduction offset": {"bar": "missed, with a mean error in a change of 0.70 eV, against a bar of 0.35 and 1.42 for predicting no change", "least_change_taken_as_resolved": "0.95 eV"}}}, "known_limit": "Our DFT code often warns that a k-mesh, which is shifted off Γ, lacks the crystal's symmetry. For 107 bulk crystals with that warning, the HSE06 gaps were within 0.1 eV of VASP's. Its effect on the slabs is untested.", "warnings": ["Nothing tests how far the two crystals would react in time, or whether this interface could be grown. Other faces, endings or oxygen contents can give very different values."], "caution": "Some of these results are doubtful; see the notes after them.", "substrate": {"formula": "KZnF3", "space_group": "Pm-3m", "lattice_lengths_A": [4.034, 4.034, 4.034], "face": "(100)", "cells_in_the_ending": 1, "outer_planes_before_relaxing": "ZnF₂, KF at 2.0 Å", "on_the_relaxed_bare_face": "each element's outermost atom lies at a depth of 0.0 Å for F, 0.1 Å for Zn and 2.0 Å for K", "hse06_gap_eV": 6.38, "r2scan_rvv10_gap_without_spin_orbit_coupling_eV": 4.61, "spin_orbit_coupling_included": true, "bare_ionisation_energy_eV": 8.41, "bare_electron_affinity_eV": 2.03}, "film": {"formula": "YN", "space_group": "Fm-3m", "lattice_lengths_A": [4.887, 4.887, 4.887], "face": "(100)", "cells_in_the_ending": 1, "outer_planes_before_relaxing": "YN, YN at 2.4 Å", "on_the_relaxed_bare_face": "each element's outermost atom lies at a depth of 0.0 Å for Y and 0.0 Å for N", "note": "The lattice lengths are the unstrained crystal's, and the bare levels the strained film's.", "hse06_gap_eV": 1.06, "r2scan_rvv10_gap_without_spin_orbit_coupling_eV": 0.55, "spin_orbit_coupling_included": true, "bare_ionisation_energy_eV": 4.53, "bare_electron_affinity_eV": 3.47}, "fit": "5 cells of YN(100) on 4 of KZnF₃(100), with [031] along [010], in 65.1 Å² and 200 atoms; the film is strained by +4.4% and +4.4% in the plane and −1.8% along its normal", "values": {"valence_offset_eV": 3.24, "conduction_offset_eV": -2.08, "work_of_separation_J_per_m2": 1.59, "shortest_distance_across_A": 2.03, "interface_dipole_eV": -0.64, "alignment": "straddling (type I), with the lower conduction edge in YN and the higher valence edge in YN"}, "standard_errors": {}, "definitions": {"valence_offset_eV": "The film's valence edge less the substrate's.", "conduction_offset_eV": "The film's conduction edge less the substrate's.", "work_of_separation_J_per_m2": "The energy to part the interface into two relaxed slabs, with the film still strained.", "shortest_distance_across_A": "The shortest distance between an atom of the substrate and one of the film.", "interface_dipole_eV": "How far joining raises the film's levels against the substrate's, from where a common vacuum level puts them."}, "search": ["the learned potential PET-MAD, with D3's dispersion, relaxed 32 placings of 2 pairs of endings, and has a work of separation of 1.69 J/m² for this one", "KZnF₃ ends, before relaxing and in one cell of its face, in ZnF₂, KF at 2.0 Å", "YN ends, before relaxing and in one cell of its face, in YN, YN at 2.4 Å"], "other_endings": ["in the same DFT with KZnF₃ ending in KF, ZnF₂ at 2.0 Å, which ranks 1.22 J/m² behind: valence offset +4.09 eV, conduction offset −1.23 eV, dipole +1.61 eV and work of separation 0.38 J/m², with a bare ionisation energy of 7.01 eV for KZnF₃ and Y–F nearest across (its joined cell's furthest atom, of F, moved 0.36 Å)"], "bonding": "shortest distance across 2.03 Å (N–Zn, the film's atom first); contacts within 1.17 times their covalent radii and 0.7 Å of both atoms' shortest: N–Zn 6.1 per nm² at 2.03–2.06 Å, Y–F 12.3 per nm² at 2.31–2.56 Å", "structure": {"cell_A": [[8.069, 0.0, 0.0], [0.0, 8.069, 0.0], [0.0, 0.0, 56.0]], "symbols": "K F Zn F F K F Zn F F K F Zn F F K F Zn F F K F Zn F F K F Zn F F K F Zn F F K F Zn F F K F Zn F F K F Zn F F K F Zn F F K F Zn F F K F Zn F F K F Zn F F K F Zn F F K F Zn F F K F Zn F F K F Zn F F K F Zn F F K F Zn F F Y N Y N Y N Y N Y N Y N Y N Y N Y N Y N Y N Y N Y N Y N Y N Y N Y N Y N Y N Y N Y N Y N Y N Y N Y N Y N Y N Y N Y N Y N Y N Y N Y N Y N Y N Y N Y N Y N Y N Y N Y N Y N Y N Y N Y N Y N Y N Y N Y N Y N", "substrate_atoms": 100, "positions_from_the_learned_potential_A": [[8.07, 8.07, 7.33], [2.01, 2.02, 7.16], [2.01, 2.02, 9.15], [8.07, 2.01, 9.19], [2.01, 8.07, 9.19], [8.07, 8.06, 11.22], [2.02, 2.02, 11.18], [2.02, 2.02, 13.2], [0.0, 2.02, 13.2], [2.02, 0.0, 13.2], [0.0, 0.0, 15.21], [2.02, 2.02, 15.21], [2.02, 2.02, 17.23], [0.0, 2.02, 17.23], [2.02, 0.0, 17.23], [0.0, 0.0, 19.25], [2.02, 2.02, 19.25], [2.07, 2.04, 21.26], [0.05, 2.0, 21.24], [2.03, 0.04, 21.33], [0.01, 0.0, 23.11], [2.22, 2.3, 23.37], [2.39, 2.75, 25.33], [0.63, 1.6, 25.25], [2.38, 8.01, 25.22], [8.07, 4.03, 7.33], [2.01, 6.05, 7.16], [2.01, 6.05, 9.15], [8.07, 6.05, 9.19], [2.01, 4.03, 9.19], [8.07, 4.03, 11.22], [2.02, 6.05, 11.18], [2.02, 6.05, 13.2], [0.0, 6.05, 13.2], [2.02, 4.03, 13.2], [0.0, 4.03, 15.21], [2.02, 6.05, 15.21], [2.02, 6.05, 17.23], [0.0, 6.05, 17.23], [2.02, 4.03, 17.23], [0.0, 4.03, 19.25], [2.02, 6.05, 19.25], [1.98, 6.1, 21.25], [8.02, 6.07, 21.24], [2.03, 4.07, 21.21], [0.0, 4.03, 22.97], [1.75, 6.13, 23.3], [1.36, 6.33, 25.33], [7.45, 6.48, 25.25], [1.21, 4.34, 25.2], [4.03, 8.07, 7.33], [6.05, 2.02, 7.16], [6.05, 2.02, 9.15], [4.03, 2.01, 9.19], [6.05, 8.07, 9.19], [4.03, 8.06, 11.22], [6.05, 2.02, 11.18], [6.05, 2.02, 13.2], [4.03, 2.02, 13.2], [6.05, 0.0, 13.2], [4.03, 0.0, 15.21], [6.05, 2.02, 15.21], [6.05, 2.02, 17.23], [4.03, 2.02, 17.23], [6.05, 0.0, 17.23], [4.03, 0.0, 19.25], [6.05, 2.02, 19.25], [6.09, 1.98, 21.26], [4.08, 1.98, 21.28], [6.05, 8.03, 21.33], [4.04, 8.06, 23.3], [6.32, 1.94, 23.31], [6.71, 1.74, 25.33], [4.42, 2.62, 25.18], [5.69, 0.06, 25.23], [4.03, 4.03, 7.33], [6.05, 6.05, 7.16], [6.05, 6.05, 9.15], [4.03, 6.05, 9.19], [6.05, 4.03, 9.19], [4.03, 4.03, 11.22], [6.05, 6.05, 11.18], [6.05, 6.05, 13.2], [4.03, 6.05, 13.2], [6.05, 4.03, 13.2], [4.03, 4.03, 15.21], [6.05, 6.05, 15.21], [6.05, 6.05, 17.23], [4.03, 6.05, 17.23], [6.05, 4.03, 17.23], [4.03, 4.03, 19.25], [6.05, 6.05, 19.25], [6.0, 6.03, 21.26], [4.0, 6.09, 21.28], [6.04, 4.01, 21.21], [4.04, 4.03, 22.96], [5.85, 5.77, 23.37], [5.69, 5.32, 25.33], [3.65, 5.46, 25.17], [6.87, 3.73, 25.2], [0.82, 6.45, 48.84], [0.0, 4.03, 48.82], [1.63, 0.81, 46.53], [0.81, 6.45, 46.54], [0.82, 6.45, 44.12], [6.46, 7.26, 44.12], [0.01, 4.03, 41.72], [0.82, 6.45, 41.72], [0.82, 6.45, 39.32], [3.24, 5.65, 39.32], [1.62, 0.81, 36.92], [0.82, 6.45, 36.92], [0.82, 6.45, 34.52], [6.46, 7.26, 34.52], [1.62, 0.81, 32.12], [0.82, 6.45, 32.12], [0.8, 6.45, 29.69], [3.28, 5.61, 29.74], [1.71, 0.69, 27.3], [1.06, 6.4, 27.39], [2.43, 3.22, 48.84], [1.62, 0.8, 48.82], [3.24, 5.65, 46.53], [2.42, 3.22, 46.54], [2.43, 3.23, 44.12], [0.01, 4.03, 44.12], [1.62, 0.81, 41.72], [2.43, 3.23, 41.72], [2.43, 3.23, 39.32], [4.85, 2.42, 39.32], [3.24, 5.65, 36.92], [2.43, 3.23, 36.92], [2.43, 3.23, 34.52], [0.01, 4.03, 34.52], [3.24, 5.65, 32.12], [2.43, 3.23, 32.12], [2.41, 3.22, 29.69], [4.8, 2.47, 29.74], [3.35, 5.77, 27.41], [2.38, 2.99, 27.35], [5.66, 4.84, 48.84], [4.84, 2.41, 48.82], [6.47, 7.26, 46.53], [5.65, 4.84, 46.54], [5.66, 4.84, 44.12], [3.24, 5.65, 44.12], [4.85, 2.42, 41.72], [5.66, 4.84, 41.72], [5.66, 4.84, 39.32], [0.01, 4.03, 39.32], [6.46, 7.26, 36.92], [5.66, 4.84, 36.92], [5.66, 4.84, 34.52], [3.24, 5.65, 34.52], [6.46, 7.26, 32.12], [5.66, 4.84, 32.12], [5.67, 4.84, 29.68], [0.01, 4.04, 29.65], [6.38, 7.37, 27.3], [5.69, 5.08, 27.35], [7.27, 1.61, 48.84], [6.46, 7.26, 48.82], [0.01, 4.03, 46.53], [7.26, 1.61, 46.54], [7.27, 1.61, 44.12], [4.85, 2.42, 44.12], [6.46, 7.26, 41.72], [7.27, 1.61, 41.72], [7.27, 1.61, 39.32], [1.62, 0.81, 39.32], [0.01, 4.03, 36.92], [7.27, 1.61, 36.92], [7.27, 1.61, 34.52], [4.85, 2.42, 34.52], [0.01, 4.03, 32.12], [7.27, 1.61, 32.12], [7.29, 1.61, 29.69], [1.58, 0.78, 29.72], [0.01, 4.02, 27.23], [7.02, 1.67, 27.39], [4.04, 8.06, 48.84], [3.23, 5.64, 48.82], [4.86, 2.42, 46.53], [4.04, 8.06, 46.54], [4.04, 8.07, 44.12], [1.62, 0.81, 44.12], [3.24, 5.65, 41.72], [4.04, 8.07, 41.72], [4.04, 8.07, 39.32], [6.46, 7.26, 39.32], [4.85, 2.42, 36.92], [4.04, 8.07, 36.92], [4.04, 8.07, 34.52], [1.62, 0.81, 34.52], [4.85, 2.42, 32.12], [4.04, 8.07, 32.12], [4.04, 8.06, 29.79], [6.5, 7.29, 29.71], [4.73, 2.28, 27.41], [4.03, 8.07, 27.58]], "relaxed_positions_A": [[8.07, 8.07, 7.33], [2.01, 2.02, 7.16], [2.01, 2.02, 9.15], [8.07, 2.01, 9.19], [2.01, 8.07, 9.19], [8.07, 8.06, 11.22], [2.02, 2.02, 11.18], [2.02, 2.02, 13.2], [0.0, 2.02, 13.2], [2.02, 0.0, 13.2], [0.0, 0.0, 15.21], [2.02, 2.02, 15.21], [2.02, 2.02, 17.23], [0.0, 2.02, 17.23], [2.02, 0.0, 17.23], [0.0, 0.0, 19.25], [2.02, 2.02, 19.25], [2.07, 2.04, 21.28], [0.05, 2.0, 21.21], [2.02, 0.04, 21.29], [0.01, 0.0, 23.13], [2.22, 2.29, 23.32], [2.38, 2.75, 25.35], [0.61, 1.63, 25.22], [2.34, 7.99, 25.21], [8.07, 4.03, 7.33], [2.01, 6.05, 7.16], [2.01, 6.05, 9.15], [8.07, 6.05, 9.19], [2.01, 4.03, 9.19], [8.07, 4.03, 11.22], [2.02, 6.05, 11.18], [2.02, 6.05, 13.2], [0.0, 6.05, 13.2], [2.02, 4.03, 13.2], [0.0, 4.03, 15.21], [2.02, 6.05, 15.21], [2.02, 6.05, 17.23], [0.0, 6.05, 17.23], [2.02, 4.03, 17.23], [0.0, 4.03, 19.25], [2.02, 6.05, 19.25], [1.98, 6.09, 21.27], [8.02, 6.07, 21.21], [2.03, 4.07, 21.18], [0.0, 4.03, 22.98], [1.76, 6.12, 23.28], [1.36, 6.32, 25.37], [7.46, 6.44, 25.21], [1.22, 4.34, 25.17], [4.03, 8.07, 7.33], [6.05, 2.02, 7.16], [6.05, 2.02, 9.15], [4.03, 2.01, 9.19], [6.05, 8.07, 9.19], [4.03, 8.06, 11.22], [6.05, 2.02, 11.18], [6.05, 2.02, 13.2], [4.03, 2.02, 13.2], [6.05, 0.0, 13.2], [4.03, 0.0, 15.21], [6.05, 2.02, 15.21], [6.05, 2.02, 17.23], [4.03, 2.02, 17.23], [6.05, 0.0, 17.23], [4.03, 0.0, 19.25], [6.05, 2.02, 19.25], [6.09, 1.98, 21.28], [4.08, 1.99, 21.24], [6.05, 8.03, 21.29], [4.04, 8.06, 23.34], [6.31, 1.94, 23.28], [6.72, 1.75, 25.37], [4.39, 2.61, 25.16], [5.73, 0.08, 25.22], [4.03, 4.03, 7.33], [6.05, 6.05, 7.16], [6.05, 6.05, 9.15], [4.03, 6.05, 9.19], [6.05, 4.03, 9.19], [4.03, 4.03, 11.22], [6.05, 6.05, 11.18], [6.05, 6.05, 13.2], [4.03, 6.05, 13.2], [6.05, 4.03, 13.2], [4.03, 4.03, 15.21], [6.05, 6.05, 15.21], [6.05, 6.05, 17.23], [4.03, 6.05, 17.23], [6.05, 4.03, 17.23], [4.03, 4.03, 19.25], [6.05, 6.05, 19.25], [6.01, 6.03, 21.28], [4.0, 6.08, 21.24], [6.04, 4.0, 21.18], [4.04, 4.04, 22.97], [5.85, 5.78, 23.32], [5.7, 5.32, 25.35], [3.69, 5.47, 25.16], [6.86, 3.73, 25.18], [0.81, 6.45, 48.85], [-0.0, 4.03, 48.83], [1.62, 0.81, 46.53], [0.8, 6.45, 46.55], [0.81, 6.45, 44.12], [6.46, 7.26, 44.12], [0.0, 4.03, 41.72], [0.81, 6.45, 41.72], [0.81, 6.45, 39.32], [3.23, 5.65, 39.32], [1.62, 0.8, 36.92], [0.81, 6.45, 36.92], [0.81, 6.45, 34.52], [6.46, 7.26, 34.52], [1.62, 0.8, 32.12], [0.81, 6.45, 32.12], [0.8, 6.45, 29.71], [3.28, 5.61, 29.74], [1.7, 0.69, 27.33], [1.06, 6.39, 27.4], [2.42, 3.22, 48.85], [1.61, 0.8, 48.83], [3.24, 5.65, 46.53], [2.42, 3.22, 46.55], [2.42, 3.23, 44.12], [0.0, 4.03, 44.12], [1.62, 0.8, 41.72], [2.42, 3.23, 41.72], [2.42, 3.23, 39.32], [4.85, 2.42, 39.32], [3.23, 5.65, 36.92], [2.42, 3.23, 36.92], [2.42, 3.23, 34.52], [0.0, 4.03, 34.52], [3.23, 5.65, 32.12], [2.42, 3.23, 32.12], [2.41, 3.22, 29.71], [4.8, 2.46, 29.74], [3.36, 5.77, 27.43], [2.38, 2.99, 27.36], [5.65, 4.83, 48.85], [4.84, 2.41, 48.83], [6.46, 7.26, 46.53], [5.65, 4.84, 46.55], [5.65, 4.84, 44.12], [3.23, 5.65, 44.12], [4.85, 2.42, 41.72], [5.65, 4.84, 41.72], [5.65, 4.84, 39.32], [0.0, 4.03, 39.32], [6.46, 7.26, 36.92], [5.65, 4.84, 36.92], [5.65, 4.84, 34.52], [3.23, 5.65, 34.52], [6.46, 7.26, 32.12], [5.65, 4.84, 32.12], [5.67, 4.84, 29.71], [0.0, 4.03, 29.65], [6.38, 7.38, 27.33], [5.69, 5.08, 27.36], [7.27, 1.61, 48.85], [6.45, 7.26, 48.83], [0.01, 4.03, 46.53], [7.26, 1.61, 46.55], [7.27, 1.61, 44.12], [4.85, 2.42, 44.12], [6.46, 7.26, 41.72], [7.27, 1.61, 41.72], [7.27, 1.61, 39.32], [1.62, 0.8, 39.32], [0.0, 4.03, 36.92], [7.27, 1.61, 36.92], [7.27, 1.61, 34.52], [4.85, 2.42, 34.52], [0.0, 4.03, 32.12], [7.27, 1.61, 32.12], [7.28, 1.61, 29.71], [1.57, 0.78, 29.72], [0.01, 4.03, 27.26], [7.02, 1.68, 27.4], [4.04, 8.06, 48.85], [3.23, 5.64, 48.83], [4.85, 2.42, 46.53], [4.03, 8.06, 46.55], [4.04, 8.07, 44.12], [1.62, 0.8, 44.12], [3.23, 5.65, 41.72], [4.04, 8.07, 41.72], [4.04, 8.07, 39.32], [6.46, 7.26, 39.32], [4.85, 2.42, 36.92], [4.04, 8.07, 36.92], [4.04, 8.07, 34.52], [1.62, 0.8, 34.52], [4.85, 2.42, 32.12], [4.04, 8.07, 32.12], [4.04, 8.06, 29.81], [6.5, 7.29, 29.72], [4.72, 2.29, 27.43], [4.03, 8.07, 27.59]], "largest_force_eV_per_A": 0.027}, "notes_on_the_results": {"warnings": ["In the slab of YN, the elements' potentials have shifted from the bulk's by amounts that differ by 0.33 eV, and their mean places its edges.", "The crystals have begun to react or mix, and the values include that. These atoms have lost at least half of their shortest bonds to their own crystal, and are bonded to the other: 2 F of KZnF₃ (from Zn to Y)."]}, "run_times": ["structure search with the learned potential PET-MAD and D3 (200 atoms): 396 s on 16 vCPUs (Intel Xeon).", "r²SCAN+rVV10 potentials and edges of a bulk crystal in our DFT code, 2 runs (2 to 5 atoms): 4 to 6 s each on 16 vCPUs (AMD EPYC).", "HSE06 band edges of a bulk crystal in our DFT code, 2 runs (2 to 5 atoms): 5 to 7 s each on 16 vCPUs (AMD EPYC).", "r²SCAN+rVV10 relaxation of a slab in our DFT code, 5 runs (100 to 200 atoms): 21 to 624 s each on 16 vCPUs (AMD EPYC, Intel Xeon).", "r²SCAN+rVV10 single point of a slab in our DFT code, 2 runs (200 atoms): 256 to 284 s each on 60 vCPUs (AMD EPYC, Intel Xeon).", "r²SCAN+rVV10 single point of a slab in our DFT code, 3 runs (100 atoms): 48 to 160 s each on 16 vCPUs (AMD EPYC, Intel Xeon)."]}